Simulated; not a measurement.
{"formula": "Na2Hg2PoO6", "space_group": "C2/m", "property": "effective masses", "method": {"name": "r²SCAN without spin–orbit coupling or phonons, as the bare bands' conductivity masses, averaged over each edge's carriers at 300 K", "program": "The DFT code and BoltzTraP2 26.3.1"}, "notes": ["A carrier's mass is the harmonic mean over directions.", "The distance to the next band is the least at one k-point, among the states within 0.1 eV of the edge.", "Spin–orbit coupling on its heavy atoms can change the masses markedly.", "Coordinates of k are in the reciprocal axes of the conventional cell.", "The remaining notes are on the crystal's structure and ground state.", "Nearly all the compounds of Po from which the hull is built are copies of like elements' compounds, so a missing competing phase is likelier than usual."], "caution": "Some of these results are doubtful; see the notes after them.", "structure": {"cell": {"a": 5.926, "b": 10.222, "c": 5.882, "beta": 94.24}, "sites": [["Na", "4g", 0, 0.3402, 0], ["Hg", "4h", 0, 0.1574, 0.5], ["Po", "2a", 0, 0, 0], ["O", "4i", 0.2637, 0, 0.814], ["O", "8j", 0.1524, 0.1517, 0.2047]], "relaxed_in": "r²SCAN", "starting_structure": "a guess, made by putting other elements into another crystal's structure, with its cell estimated from like compounds, by learned potentials and a fit to DFT's volumes"}, "values": {"electron_mass_mₑ": 0.87, "electron_masses_by_direction_mₑ": {"at 5° from [10−1]": 0.62, "along b": 0.91, "at 4° from [101]": 1.3}, "electron_density_of_states_mass_mₑ": 0.91, "effective_density_of_conduction_states_at_300_K_per_cm3": 2.2e+19, "conduction_bottom_at": "Γ", "distance_to_the_next_conduction_band_eV": 2.56, "hole_mass_mₑ": 4.2, "hole_masses_by_direction_mₑ": {"at 16° from [101]": 2.1, "at 15° from [10−1]": 6.5, "along b": 10}, "hole_density_of_states_mass_mₑ": 10, "effective_density_of_valence_states_at_300_K_per_cm3": 8.4e+20, "valence_top_at": "zone-boundary point k = (0.5, 0.5, 0)", "distance_to_the_next_valence_band_eV": 0.0}, "ground_state": {"method": "r²SCAN", "program": "dft", "energy_above_hull_meV_per_atom": 22, "magnetic_order": "none"}, "notes_on_the_results": {"notes": ["The remaining notes are on the crystal's structure and ground state.", "Spin–orbit coupling narrows the gap in r²SCAN little, if at all. In our tests on such compounds of Pb, Bi or Po, that gap was typically 20 to 30% narrower than HSE06's, which may itself be too wide."], "on_the_method": {"known_error": "We have no test on bands as narrow as its holes', whose masses depend strongly on the functional, and whose real carriers often hop as small polarons, while in our tests the electrons' masses of 12 semiconductors were 8% off HSE06's."}}, "run_times": {"this_property": ["r²SCAN single point with band energies (11 atoms, 60 k-points, bands at 90 k-points): 25 s on 4 vCPUs (Intel Xeon).", "r²SCAN single point with band energies, 4 runs (11 atoms, 60 k-points): from 13 s to 26 s (both of those: bands at 320 k-points) on 16 vCPUs, summing to 88 s.", "BoltzTraP2, band interpolation and Boltzmann transport (11 atoms, 5 bands, 610 irreducible k-points): 7 s on 4 vCPUs (AMD EPYC).", "Together these used 26 vCPU-minutes."]}}